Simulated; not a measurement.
{"material": "I4/mcm KInTe₂(100) on I-42m Cu₂CdSnTe₄(101)", "family": "junctions of semiconductors and insulators", "design": {"substrate": "Cu2CdSnTe4", "film": "KInTe2", "fit": 1}, "method": "One abrupt interface between two stoichiometric slabs in vacuum, at 0 K, with the film strained to the substrate. Indices are on the axes of each space group's standard setting. Each crystal was relaxed beforehand in r²SCAN+rVV10 in VASP. The learned potential PET-MAD ranked its faces and endings, and with D3 chose the arrangement, and but for magnetic metals and some other magnets set the film's thinning and inner displacements and each slab's far face, which DFT holds as they are. r²SCAN+rVV10 in our DFT code (PAW, 480 eV, dipole correction) relaxed up to 6 Å on each side of the interface, and the same atoms of each slab alone, for up to three pairs of endings. The values are those of the pair with the highest work of separation less the cost of its two cuts, which is the potential's less what the bare slabs gain in DFT. Band edges are those of the unstrained bulk crystals in HSE06, plus any spin–orbit shift from r²SCAN in VASP, lined up by the atoms' potentials in each slab's middle, and followed to the interface along any field there.", "check_against_measurements": {"summary": "The valence offsets were compared with published measurements on 103 pairs, whatever face was measured, and the conduction offsets on 40, many of them derived from measured gaps. They were 0.91 and 0.93 eV off (root mean square). Half of the valence offsets were within 0.38 eV, but 19 missed by over 1 eV, and the worst by 3.9 eV. Sorted afterwards, those with a face that is said to be made neutral by a partly filled plane, or with a warning of a field, did no better than predicting no change, and those with a gap of over 6 eV were about 1.2 eV off. The work and the dipole are unchecked. About a fifth of the library was added after this comparison: most of its magnets, ordered alloys and semimetals, every crystal of over 24 atoms, and those with Pr, Nd or a noble gas.", "properties": {"valence offset": {"bar": "missed, with a mean error in a change of 0.92 eV, against a bar of 0.35 and 1.76 for predicting no change", "least_change_taken_as_resolved": "0.95 eV"}, "conduction offset": {"bar": "missed, with a mean error in a change of 0.70 eV, against a bar of 0.35 and 1.42 for predicting no change", "least_change_taken_as_resolved": "0.95 eV"}}}, "known_limit": "Our DFT code often warns that a k-mesh, which is shifted off Γ, lacks the crystal's symmetry. For 107 bulk crystals with that warning, the HSE06 gaps were within 0.1 eV of VASP's. Its effect on the slabs is untested.", "warnings": ["Spin–orbit coupling may close or invert Cu₂CdSnTe₄'s gap, which these edges don't allow for, so they may be out by a few tenths of an eV.", "Nothing tests how far the two crystals would react in time, or whether this interface could be grown. Other faces, endings or oxygen contents can give very different values."], "caution": "Some of these results are doubtful; see the notes after them.", "substrate": {"formula": "Cu2CdSnTe4", "space_group": "I-42m", "lattice_lengths_A": [6.214, 6.214, 12.35], "face": "(101)", "cells_in_the_ending": 1, "outer_planes_before_relaxing": "Cu, Te at 0.8 Å, Cd at 1.4 Å, Te at 2.0 Å", "on_the_relaxed_bare_face": "each element's outermost atom lies at a depth of 0.0 Å for Te, 0.9 Å for Cu, 1.5 Å for Cd and 3.9 Å for Sn", "hse06_gap_eV": 0.51, "r2scan_rvv10_gap_without_spin_orbit_coupling_eV": 0.17, "spin_orbit_coupling_included": true, "bare_ionisation_energy_eV": 5.18, "bare_electron_affinity_eV": 4.67}, "film": {"formula": "KInTe2", "space_group": "I4/mcm", "lattice_lengths_A": [8.621, 8.621, 7.336], "face": "(100)", "cells_in_the_ending": 1, "outer_planes_before_relaxing": "Te₂, K₂In₂ at 1.5 Å", "on_the_relaxed_bare_face": "each element's outermost atom lies at a depth of 0.0 Å for Te, 1.4 Å for In and 1.7 Å for K", "note": "The lattice lengths are the unstrained crystal's, and the bare levels the strained film's.", "hse06_gap_eV": 1.61, "r2scan_rvv10_gap_without_spin_orbit_coupling_eV": 1.31, "spin_orbit_coupling_included": true, "bare_ionisation_energy_eV": 5.71, "bare_electron_affinity_eV": 4.1}, "fit": "2 cells of KInTe₂(100) on 3 of Cu₂CdSnTe₄(101), with [001] along [11-1], in 128.9 Å² and 192 atoms; the film is strained by +3.3% and −1.4% in the plane and −0.4% along its normal", "values": {"valence_offset_eV": -0.97, "conduction_offset_eV": 0.13, "work_of_separation_J_per_m2": 0.4, "shortest_distance_across_A": 2.56, "interface_dipole_eV": -0.44, "alignment": "between types I and II, as the two conduction edges are nearly level"}, "standard_errors": {"work_of_separation_J_per_m2": 0.01, "valence_offset_eV": 0.12, "conduction_offset_eV": 0.12, "interface_dipole_eV": 0.08, "shortest_distance_across_A": 0.16}, "definitions": {"valence_offset_eV": "The film's valence edge less the substrate's.", "conduction_offset_eV": "The film's conduction edge less the substrate's.", "work_of_separation_J_per_m2": "The energy to part the interface into two relaxed slabs, with the film still strained.", "shortest_distance_across_A": "The shortest distance between an atom of the substrate and one of the film.", "interface_dipole_eV": "How far joining raises the film's levels against the substrate's, from where a common vacuum level puts them.", "standard_errors": "Rough allowances for tied endings, a field in a slab, charge in r²SCAN's bands or a semimetal's gap on the k-mesh. They aren't statistical, and leave out the method's own error."}, "search": ["the learned potential PET-MAD, with D3's dispersion, relaxed 32 placings of 2 pairs of endings, and has a work of separation of 0.42 J/m² for this one", "Cu₂CdSnTe₄ ends, before relaxing and in one cell of its face, in Cu, Te at 0.8 Å, Cd at 1.4 Å, Te at 2.0 Å", "KInTe₂ ends, before relaxing and in one cell of its face, in Te₂, K₂In₂ at 1.5 Å"], "other_endings": ["in the same DFT with Cu₂CdSnTe₄ ending in Te, Sn at 0.6 Å, Te at 1.2 Å, Cu at 2.0 Å, which ranks 0.02 J/m² behind: valence offset −1.20 eV, conduction offset −0.11 eV, dipole −0.60 eV and work of separation 0.38 J/m², with a bare ionisation energy of 5.11 eV for Cu₂CdSnTe₄ and Te–Sn nearest across (its joined cell's furthest atom, of Te, moved 0.90 Å)", "another pair of endings ties with the first, in this ranking or in the potential's alone, so its values could have come first"], "bonding": "shortest distance across 2.56 Å (Te–Cu, the film's atom first); contacts within 1.17 times their covalent radii and 0.7 Å of both atoms' shortest: Te–Cu 3.1 per nm² at 2.56–2.71 Å, In–Cu 0.8 per nm² at 2.79 Å, In–Te 0.8 per nm² at 2.99 Å, Te–Cd 1.6 per nm² at 3.02 Å, K–Te 1.6 per nm² at 3.50–3.67 Å", "structure": {"cell_A": [[-3.107, 6.913, 0.0], [-15.534, -6.913, 0.0], [0.0, 0.0, 60.48]], "symbols": "Te Sn Te Cu Te Cd Te Cu Te Sn Te Cu Te Cd Te Cu Te Sn Te Cu Te Cd Te Cu Te Sn Te Cu Te Cd Te Cu Te Sn Te Cu Te Cd Te Cu Te Sn Te Cu Te Cd Te Cu Te Sn Te Cu Te Cd Te Cu Te Sn Te Cu Te Cd Te Cu Te Sn Te Cu Te Cd Te Cu Te Sn Te Cu Te Cd Te Cu Te Sn Te Cu Te Cd Te Cu Te Sn Te Cu Te Cd Te Cu Te Te K K In In Te Te Te Te K K In In Te Te Te Te K K In In Te Te Te Te K K In In Te Te Te Te K K In In Te Te Te Te K K In In Te Te Te Te K K In In Te Te Te Te K K In In Te Te Te Te K K In In Te Te Te Te K K In In Te Te Te Te K K In In Te Te Te Te K K In In Te Te", "substrate_atoms": 96, "positions_from_the_learned_potential_A": [[-7.95, 1.6, 6.81], [-8.92, 3.86, 7.88], [-4.5, -0.63, 7.64], [-6.15, 1.11, 8.63], [-10.99, 3.14, 9.54], [-3.17, -1.4, 10.04], [-7.71, 0.78, 10.68], [-9.31, 2.67, 11.45], [-7.78, 4.58, 12.28], [-6.21, -0.07, 12.87], [-10.89, 2.19, 13.45], [-6.21, 4.09, 14.25], [-4.65, 5.97, 15.03], [-9.32, 1.33, 15.64], [-7.75, 3.6, 16.25], [-6.21, -1.43, 17.03], [-10.89, 0.46, 17.83], [-6.21, 2.72, 18.42], [-4.67, 4.98, 19.0], [-3.11, -0.03, 19.8], [-7.75, 1.85, 20.58], [-9.32, 4.12, 21.19], [-4.65, -0.52, 21.8], [-6.21, 1.36, 22.58], [-10.92, 3.28, 23.36], [-6.15, 5.56, 23.93], [-7.74, 0.79, 24.55], [-9.17, 2.79, 25.14], [-7.78, 4.74, 26.03], [-11.95, 0.57, 26.48], [-10.28, 2.56, 27.44], [-5.8, 3.98, 27.36], [-1.74, 1.6, 6.81], [-2.7, 3.86, 7.88], [-16.93, -0.63, 7.64], [-15.47, -5.8, 8.63], [-4.78, 3.14, 9.54], [-15.6, -1.4, 10.04], [-1.5, 0.78, 10.68], [-3.1, 2.67, 11.45], [-17.1, -2.33, 12.28], [-3.11, 6.84, 12.87], [-4.67, 2.19, 13.45], [-15.53, -2.83, 14.25], [-13.97, -0.94, 15.03], [-3.11, 1.33, 15.64], [-17.07, -3.31, 16.25], [-3.11, 5.48, 17.03], [-4.67, 0.46, 17.83], [-15.53, -4.19, 18.42], [-13.99, -1.93, 19.0], [-15.53, -0.03, 19.8], [-1.54, 1.85, 20.58], [-3.11, 4.12, 21.19], [-17.07, -0.52, 21.8], [-15.53, -5.55, 22.58], [-4.68, 3.24, 23.38], [-15.51, -1.37, 23.95], [-1.55, 0.88, 24.61], [-3.3, 2.62, 25.49], [-17.19, -2.3, 25.94], [-6.22, 0.14, 26.84], [-4.39, 2.0, 27.76], [-15.44, -3.61, 27.15], [-14.17, 1.6, 6.81], [-12.02, -3.06, 7.88], [-10.71, -0.63, 7.64], [-12.36, 1.11, 8.63], [-14.1, -3.77, 9.54], [-9.38, -1.4, 10.04], [-13.92, 0.78, 10.68], [-12.42, -4.24, 11.45], [-10.89, -2.33, 12.28], [-12.43, -0.07, 12.87], [-13.99, -4.72, 13.45], [-9.32, -2.83, 14.25], [-7.75, -0.94, 15.03], [-15.53, 1.33, 15.64], [-10.86, -3.31, 16.25], [-12.43, -1.43, 17.03], [-17.1, 0.46, 17.83], [-12.43, 2.72, 18.42], [-7.78, -1.93, 19.0], [-9.32, -0.03, 19.8], [-13.97, 1.85, 20.58], [-12.43, -2.79, 21.19], [-10.86, -0.52, 21.8], [-12.43, 1.36, 22.58], [-13.99, -3.63, 23.37], [-9.38, -1.41, 24.02], [-14.01, 0.95, 24.57], [-12.6, -4.14, 25.47], [-11.04, -2.16, 26.17], [-0.05, 0.02, 26.89], [-13.55, -5.15, 27.61], [-9.22, -2.86, 27.86], [-9.04, 3.98, 53.67], [-12.4, -1.65, 53.67], [-10.72, 1.16, 51.96], [-9.17, -2.3, 51.98], [-6.84, 2.89, 52.26], [-13.05, -4.02, 52.25], [-14.02, 1.77, 50.74], [-7.43, 0.55, 50.75], [-11.33, -1.19, 49.32], [-10.12, 3.51, 49.32], [-5.29, -0.57, 47.83], [-6.84, 2.89, 47.84], [-9.17, -2.3, 47.83], [-10.72, 1.16, 47.84], [-8.59, 0.05, 46.33], [-12.86, 2.27, 46.33], [-8.98, 4.0, 45.05], [-12.47, -1.68, 45.05], [-10.72, 1.16, 43.54], [-9.17, -2.3, 43.55], [-6.84, 2.89, 43.54], [-5.28, -0.57, 43.55], [-14.02, 1.78, 42.04], [-7.42, 0.55, 42.04], [-11.31, -1.18, 40.76], [-10.14, 3.51, 40.76], [-5.29, -0.57, 39.25], [-6.84, 2.89, 39.25], [-9.17, -2.3, 39.25], [-10.72, 1.16, 39.25], [-8.59, 0.05, 37.74], [-12.86, 2.27, 37.74], [-8.98, 4.0, 36.46], [-12.47, -1.68, 36.46], [-10.72, 1.16, 34.95], [-9.17, -2.3, 34.96], [-6.84, 2.89, 34.95], [-5.28, -0.57, 34.96], [-13.99, 1.8, 33.47], [-7.42, 0.54, 33.41], [-11.19, -1.14, 31.82], [-9.97, 3.21, 31.95], [-13.15, -3.97, 30.9], [-14.72, -0.54, 30.98], [-9.1, -2.6, 30.68], [-10.6, 1.1, 30.07], [-8.27, -0.52, 28.89], [-13.33, 2.03, 29.3], [-16.81, 0.52, 53.67], [-4.64, 1.8, 53.67], [-2.95, 4.62, 51.96], [-1.41, 1.16, 51.98], [-14.6, -0.56, 52.26], [-5.29, -0.57, 52.25], [-6.25, 5.23, 50.74], [-15.19, -2.9, 50.75], [-3.56, 2.27, 49.32], [-17.89, 0.05, 49.32], [-13.05, -4.02, 47.83], [-14.61, -0.57, 47.84], [-1.4, 1.16, 47.83], [-2.95, 4.62, 47.84], [-16.35, -3.41, 46.33], [-5.09, 5.73, 46.33], [-16.74, 0.55, 45.05], [-4.7, 1.78, 45.05], [-2.96, 4.62, 43.54], [-1.4, 1.16, 43.55], [-14.61, -0.57, 43.54], [-13.05, -4.02, 43.55], [-6.26, 5.24, 42.04], [-15.19, -2.91, 42.04], [-3.54, 2.27, 40.76], [-17.91, 0.05, 40.76], [-13.05, -4.02, 39.25], [-14.61, -0.57, 39.25], [-1.4, 1.16, 39.25], [-2.95, 4.62, 39.25], [-16.35, -3.41, 37.74], [-5.09, 5.73, 37.74], [-16.74, 0.55, 36.46], [-4.7, 1.78, 36.46], [-2.96, 4.62, 34.95], [-1.4, 1.16, 34.96], [-14.61, -0.57, 34.95], [-13.05, -4.02, 34.96], [-6.26, 5.21, 33.41], [-15.23, -2.92, 33.51], [-3.67, 2.33, 32.18], [-18.0, 0.11, 32.26], [-5.2, -0.61, 30.74], [-6.8, 2.73, 30.46], [-1.45, 1.29, 30.77], [-3.07, 4.7, 30.74], [-16.3, -3.21, 29.52], [-4.97, 5.92, 29.0]], "relaxed_positions_A": [[-7.95, 1.6, 6.81], [-8.92, 3.86, 7.88], [-4.5, -0.63, 7.64], [-6.15, 1.11, 8.63], [-10.99, 3.14, 9.54], [-3.17, -1.4, 10.04], [-7.71, 0.78, 10.68], [-9.31, 2.67, 11.45], [-7.78, 4.58, 12.28], [-6.21, -0.07, 12.87], [-10.89, 2.19, 13.45], [-6.21, 4.09, 14.25], [-4.65, 5.97, 15.03], [-9.32, 1.33, 15.64], [-7.75, 3.6, 16.25], [-6.21, -1.43, 17.03], [-10.89, 0.46, 17.83], [-6.21, 2.72, 18.42], [-4.67, 4.98, 19.0], [-3.11, -0.03, 19.8], [-7.75, 1.85, 20.58], [-9.32, 4.12, 21.19], [-4.65, -0.52, 21.8], [-6.21, 1.36, 22.58], [-10.91, 3.26, 23.37], [-6.13, 5.56, 23.9], [-7.74, 0.79, 24.54], [-9.15, 2.79, 25.14], [-7.75, 4.74, 26.01], [-11.93, 0.54, 26.42], [-10.3, 2.56, 27.43], [-5.78, 3.98, 27.33], [-1.74, 1.6, 6.81], [-2.7, 3.86, 7.88], [-16.93, -0.63, 7.64], [-15.47, -5.8, 8.63], [-4.78, 3.14, 9.54], [-15.6, -1.4, 10.04], [-1.5, 0.78, 10.68], [-3.1, 2.67, 11.45], [-17.1, -2.33, 12.28], [-3.11, 6.84, 12.87], [-4.67, 2.19, 13.45], [-15.53, -2.83, 14.25], [-13.97, -0.94, 15.03], [-3.11, 1.33, 15.64], [-17.07, -3.31, 16.25], [-3.11, 5.48, 17.03], [-4.67, 0.46, 17.83], [-15.53, -4.19, 18.42], [-13.99, -1.93, 19.0], [-15.53, -0.03, 19.8], [-1.54, 1.85, 20.58], [-3.11, 4.12, 21.19], [-17.07, -0.52, 21.8], [-15.53, -5.55, 22.58], [-4.68, 3.22, 23.39], [-15.5, -1.38, 23.93], [-1.55, 0.88, 24.61], [-3.3, 2.61, 25.48], [-17.21, -2.31, 25.91], [-6.2, 0.16, 26.8], [-4.37, 2.01, 27.77], [-15.49, -3.62, 27.14], [-14.17, 1.6, 6.81], [-12.02, -3.06, 7.88], [-10.71, -0.63, 7.64], [-12.36, 1.11, 8.63], [-14.1, -3.77, 9.54], [-9.38, -1.4, 10.04], [-13.92, 0.78, 10.68], [-12.42, -4.24, 11.45], [-10.89, -2.33, 12.28], [-12.43, -0.07, 12.87], [-13.99, -4.72, 13.45], [-9.32, -2.83, 14.25], [-7.75, -0.94, 15.03], [-15.53, 1.33, 15.64], [-10.86, -3.31, 16.25], [-12.43, -1.43, 17.03], [-17.1, 0.46, 17.83], [-12.43, 2.72, 18.42], [-7.78, -1.93, 19.0], [-9.32, -0.03, 19.8], [-13.97, 1.85, 20.58], [-12.43, -2.79, 21.19], [-10.86, -0.52, 21.8], [-12.43, 1.36, 22.58], [-13.98, -3.66, 23.38], [-9.38, -1.42, 24.01], [-14.01, 0.94, 24.57], [-12.57, -4.14, 25.46], [-11.02, -2.18, 26.2], [-0.02, 0.02, 26.86], [-13.58, -5.11, 27.61], [-9.21, -2.84, 27.9], [-9.06, 3.97, 53.68], [-12.42, -1.66, 53.68], [-10.74, 1.16, 51.98], [-9.19, -2.3, 51.99], [-6.85, 2.89, 52.27], [-13.07, -4.03, 52.27], [-14.04, 1.77, 50.75], [-7.44, 0.55, 50.76], [-11.34, -1.19, 49.33], [-10.14, 3.5, 49.33], [-5.3, -0.57, 47.85], [-6.86, 2.88, 47.86], [-9.19, -2.3, 47.85], [-10.74, 1.16, 47.85], [-8.6, 0.04, 46.34], [-12.88, 2.27, 46.35], [-8.99, 4.0, 45.06], [-12.49, -1.68, 45.07], [-10.74, 1.15, 43.55], [-9.19, -2.3, 43.56], [-6.86, 2.88, 43.55], [-5.3, -0.57, 43.56], [-14.04, 1.77, 42.05], [-7.44, 0.54, 42.05], [-11.32, -1.19, 40.77], [-10.16, 3.5, 40.77], [-5.3, -0.57, 39.26], [-6.86, 2.88, 39.27], [-9.19, -2.3, 39.26], [-10.74, 1.16, 39.27], [-8.6, 0.04, 37.76], [-12.88, 2.27, 37.76], [-8.99, 4.0, 36.48], [-12.49, -1.68, 36.48], [-10.74, 1.15, 34.97], [-9.19, -2.3, 34.98], [-6.86, 2.88, 34.97], [-5.3, -0.57, 34.97], [-14.01, 1.79, 33.51], [-7.43, 0.53, 33.46], [-11.19, -1.12, 31.86], [-9.99, 3.24, 31.96], [-13.16, -3.96, 30.89], [-14.74, -0.53, 30.95], [-9.12, -2.59, 30.67], [-10.6, 1.12, 30.04], [-8.26, -0.51, 28.9], [-13.35, 2.05, 29.35], [-16.82, 0.52, 53.68], [-4.65, 1.8, 53.68], [-2.97, 4.61, 51.98], [-1.42, 1.15, 51.99], [-14.62, -0.57, 52.27], [-5.3, -0.57, 52.27], [-6.27, 5.22, 50.75], [-15.21, -2.91, 50.76], [-3.58, 2.26, 49.33], [-17.9, 0.05, 49.33], [-13.07, -4.03, 47.85], [-14.62, -0.57, 47.86], [-1.42, 1.15, 47.85], [-2.97, 4.61, 47.85], [-16.37, -3.41, 46.34], [-5.11, 5.72, 46.35], [-16.76, 0.54, 45.06], [-4.72, 1.77, 45.07], [-2.97, 4.61, 43.55], [-1.42, 1.15, 43.56], [-14.62, -0.57, 43.55], [-13.07, -4.03, 43.56], [-6.27, 5.23, 42.05], [-15.21, -2.92, 42.05], [-3.56, 2.27, 40.77], [-17.92, 0.04, 40.77], [-13.07, -4.03, 39.26], [-14.62, -0.57, 39.27], [-1.42, 1.15, 39.26], [-2.97, 4.61, 39.27], [-16.37, -3.41, 37.76], [-5.11, 5.72, 37.76], [-16.76, 0.54, 36.48], [-4.72, 1.77, 36.48], [-2.97, 4.61, 34.97], [-1.42, 1.15, 34.98], [-14.62, -0.57, 34.97], [-13.07, -4.03, 34.97], [-6.27, 5.21, 33.46], [-15.24, -2.92, 33.53], [-3.69, 2.3, 32.21], [-18.02, 0.11, 32.28], [-5.2, -0.63, 30.71], [-6.81, 2.71, 30.42], [-1.47, 1.29, 30.76], [-3.08, 4.69, 30.76], [-16.32, -3.21, 29.53], [-4.97, 5.91, 29.02]], "largest_force_eV_per_A": 0.053}, "notes_on_the_results": {"warnings": ["The joined cell has rearranged, moving an atom of Cu in Cu₂CdSnTe₄ by 1.3 Å, and another search could end elsewhere.", "Alone, the slab of Cu₂CdSnTe₄ has rearranged, moving an atom of Cu by 1.3 Å, much as in the joined cell. Its bare levels are that slab's, and the work is measured against it."]}, "run_times": ["structure search with the learned potential PET-MAD and D3 (192 atoms): 466 s on 16 vCPUs (AMD EPYC).", "r²SCAN+rVV10 potentials and edges of a bulk crystal in our DFT code, 2 runs (8 atoms): 5 to 8 s each on 16 vCPUs (AMD EPYC).", "HSE06 band edges of a bulk crystal in our DFT code, 2 runs (8 atoms): 10 to 22 s each on 16 vCPUs (AMD EPYC, Intel Xeon).", "r²SCAN+rVV10 relaxation of a slab in our DFT code, 5 runs (96 to 192 atoms): 188 to 1,208 s each on 16 vCPUs (Intel Xeon).", "r²SCAN+rVV10 single point of a slab in our DFT code, 2 runs (192 atoms): 663 to 1,023 s each on 60 vCPUs (Intel Xeon).", "r²SCAN+rVV10 single point of a slab in our DFT code, 3 runs (96 atoms): 139 to 159 s each on 16 vCPUs (AMD EPYC, Intel Xeon)."]}